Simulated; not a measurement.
{"formula": "Rb3NaIrO6", "space_group": "R-3c", "property": "Bader charges", "method": {"name": "r²SCAN, with Bader's analysis of the density", "program": "our DFT code", "known_error": "In our tests on over 100 crystals, our DFT code's and VASP's mean charges of an element differed by 0.01 e in the median, and by about 0.3 e at most, in perchlorates, where our DFT code's match a calculation with all the electrons."}, "notes": ["A Bader charge is not an oxidation state: in a salt it's usually smaller, and in an alloy it also counts how the atoms share the space.", "Our own script averages the atoms' charges, and gives any maximum of the density on a bond between two like atoms of a non-metal or metalloid to those atoms.", "The values leave out spin–orbit coupling.", "The remaining notes are on the crystal's structure and ground state.", "The magnetic orders were compared without spin–orbit coupling, which is strong on Ir, and can change which is lowest.", "r²SCAN can choose the wrong magnetic order, or give one to a crystal that really has none."], "caution": "The crystal's structure or ground state is in some doubt; see the notes after the results.", "values": {"mean_charges_e": {"Rb": 0.87, "Na": 0.88, "Ir": 2.55, "O": -1.0}, "mean_basin_volumes_Å3": {"Rb": 25.4, "Na": 9.0, "Ir": 9.5, "O": 16.1}}, "structure": {"cell": {"a": 10.627, "c": 11.798}, "sites": [["Rb", "18e", 0.3543, 0, 0.25], ["Na", "6a", 0, 0, 0.25], ["Ir", "6b", 0, 0, 0], ["O", "36f", 0.0144, 0.1499, 0.4071]], "relaxed_in": "r²SCAN", "starting_structure": "a guess, made by putting other elements into another crystal's structure, and relaxing or resizing it with learned potentials"}, "ground_state": {"method": "r²SCAN", "program": "our DFT code", "energy_above_hull_meV_per_atom": 22, "magnetic_order": "antiferromagnetic"}, "notes_on_the_results": {"notes": ["The remaining notes are on the crystal's structure and ground state.", "Without a U, the gap in r²SCAN of a compound with moments on an open d shell can be several times too narrow."]}, "run_times": {"this_property": ["Our DFT code, r²SCAN single point with Bader charges (44 atoms, 250 k-points, spin-polarised): 7.7 min on 16 vCPUs (AMD EPYC)."]}}